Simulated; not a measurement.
{"property": "ideal tensile strength", "host": "Pt", "host_structure": "fcc", "load": "tension along [1 0 0]", "series": ["Ideal strengths of fcc Pt", "The ideal strength of fcc crystals in tension along [1 0 0]"], "definition": "The crystal is stretched along [1 0 0], which is z, with its atoms and the other five stresses relaxed. The x axis is along [0 1 0]. The ideal strength is the first peak of the true stress against the engineering strain, along a path that keeps the cell's periodicity and the symmetry that the load leaves. It is an upper bound for a crystal with no defects, and real ones usually fail far below it.", "method": "r²SCAN, PBEsol and RPBE each relaxed the crystal and followed its own path, in VASP 6.6.1 (a patched build), in a cell of 1 atom with 17,576 k-points and Methfessel–Paxton smearing of 0.16 eV. All values are from plane waves to 600 eV and the PAW dataset Pt_sv_GW. Stresses were corrected for the basis's Pulay stress. An optimiser of ours relaxed whatever the load's symmetry leaves free, until what was left should change the stress by about 1% or 0.02 GPa, though a point, even the peak, can be some 6% high where the crystal is about to give way. The highest point was then nudged, within that symmetry, and relaxed again more tightly. A fall of under 2% or 0.12 GPa isn't counted as a peak. The peak is the highest calculated point, so its strain can be off by half a step, and its stress can be about 2% low. The runs had no spin, and at the highest stress a start from parallel moments found no lower state. r²SCAN's path was tested near its highest stress, and further back if it was unstable there. The test took the phonons by finite displacements (Phonopy), at the 32 wavevectors of a supercell of 32 atoms with 216 k-points, and long waves in every direction from the elastic constants under that stress. It misses instabilities at other wavevectors, and any that has healed by that strain. Wavevectors are in the conventional cell's reciprocal vectors. There is no spin–orbit coupling, zero-point motion or temperature.", "known_errors": "On the cases calculated so far, the main method missed its check against published measurements, most of them taken from abstracts or at second hand: the limit in tension should be at least the strength of the best whiskers, nanowires and sheets, and was 2.4 times that at the median of 31 axes. But it was over 10% below in 5, mostly fcc metals along [1 1 0], whose measurements are themselves doubtful. Over all, the order was right in 84% of the pairs whose measurements differ by over 30%. In a sample of cases, a finer k-mesh with less smearing moved most peaks by under 1%, but several metals' by up to 7%. Where a curve pauses, the mesh can also decide whether that pause counts as the first peak, and so change the value severalfold. Single points in a second code, our DFT code, on the same structures gave most peak stresses within 2%, and all over 1 GPa within 6%. A metal's first slope is less certain than its peak. ", "doubts": ["r²SCAN gives the unstrained Pt moments of up to 0.41 μB, which lower it by 3 meV an atom. It isn't a ferromagnet, so that was taken as the functional's error, and its own atoms were given no moments.", "Some of these results are doubtful; see the notes after them."], "peak_stress_GPa": {"r2SCAN": 28.5, "PBEsol": 32.4, "RPBE": 25.0}, "agreement": "The methods span 7.4 GPa, or 26% of their mean size.", "strain_at_the_peak_percent": {"r2SCAN": 30.0, "PBEsol": 32.5, "RPBE": 30.0}, "how_the_path_ends": {"r2SCAN, PBEsol and RPBE": "The stress passes through a smooth peak."}, "earlier_instability": "In r²SCAN the path becomes unstable at about 6.0% strain and 8.31 GPa, which is 29% of its highest stress, by a long elastic wave that runs along about (1, 0, 0) in x, y and z and moves the atoms along (0, 0, 1). Beyond that the crystal would leave this path. It may fail there, or turn into a less symmetric form that carries more, which wasn't followed.", "peak_stress_over_modulus_under_this_load_r2SCAN": 0.234, "unstrained_crystal": {"space_group": "Fm-3m (225)", "conventional_cell_to_which_the_indices_refer": {"r2SCAN": {"a_ang": 3.94}, "PBEsol": {"a_ang": 3.918}, "RPBE": {"a_ang": 3.993}}, "modulus_under_this_load_from_the_elastic_constants_r2SCAN_GPa": 122, "the_same_from_a_parabola_through_the_path's_first_three_points_r2SCAN_GPa": 121, "structure_r2SCAN": {"cell_ang": [[1.97, 1.97, 0.0], [0.0, 1.97, 1.97], [1.97, 0.0, 1.97]], "atoms_ang": ["Pt 0.000 0.000 0.000"]}}, "path_r2SCAN": {"columns": ["strain_percent", "stress_GPa", "energy_meV_per_atom", "volume_change_percent", "strain_along_x_percent", "strain_along_y_percent", "the_Pt–Pt_bond_that_stretches_most_ang"], "rows": ["0.0 | 0.0 | 0.0 | 0.0 | 0.0 | 0.0 | 2.786", "1.0 | 1.26 | 0.6 | 0.2 | -0.4 | -0.4 | 2.794", "2.5 | 3.36 | 3.8 | 0.5 | -1.0 | -1.0 | 2.807", "5.0 | 6.96 | 15.8 | 1.1 | -1.9 | -1.9 | 2.831", "7.5 | 10.2 | 35.5 | 1.9 | -2.7 | -2.7 | 2.857", "10.0 | 13.6 | 62.3 | 2.8 | -3.3 | -3.3 | 2.884", "12.5 | 17.3 | 96.7 | 3.8 | -3.9 | -3.9 | 2.914", "15.0 | 20.9 | 138.8 | 5.1 | -4.4 | -4.4 | 2.946", "17.5 | 23.9 | 187.6 | 6.4 | -4.8 | -4.8 | 2.978", "20.0 | 26.0 | 241.4 | 7.7 | -5.2 | -5.2 | 3.012", "22.5 | 27.2 | 298.2 | 9.0 | -5.7 | -5.7 | 3.046", "25.0 | 28.0 | 356.7 | 10.3 | -6.0 | -6.0 | 3.08", "27.5 | 28.4 | 416.0 | 11.8 | -6.4 | -6.4 | 3.116", "30.0 | 28.5 | 475.5 | 13.3 | -6.7 | -6.7 | 3.153", "32.5 | 28.3 | 534.5 | 14.8 | -6.9 | -6.9 | 3.19", "35.0 | 28.2 | 592.8 | 16.3 | -7.2 | -7.2 | 3.227", "37.5 | 28.0 | 650.5 | 18.0 | -7.4 | -7.4 | 3.266", "40.0 | 27.6 | 707.4 | 19.7 | -7.5 | -7.5 | 3.305"]}, "tests_of_stability_r2SCAN": {"columns": ["strain_percent", "lowest_phonon", "stiffness_of_the_softest_long_wave_GPa"], "rows": ["5.0 | 1.72 THz at q = (0, 0.5, -0.5) | 6.3", "7.5 | 1.45 THz at q = (0, 0.5, 0) | -9.0", "10.0 | 1.08 THz at q = (0, 0.5, 0) | -20.0", "15.0 | 1.83i THz at q = (0.5, 1, 0) | -48.3", "25.0 | 3.21i THz at q = (0.5, 1, 0) | -81.8"]}, "path_PBEsol_strain_percent_and_stress_GPa": "0.0 0.02; 1.0 1.53; 2.5 3.95; 5.0 8.09; 7.5 11.8; 10.0 15.4; 12.5 19.3; 15.0 23.0; 17.5 26.2; 20.0 28.4; 22.5 29.9; 25.0 31.1; 27.5 31.9; 30.0 32.3; 32.5 32.4; 35.0 32.2; 37.5 32.0; 40.0 31.5", "path_RPBE_strain_percent_and_stress_GPa": "0.0 0.0; 1.0 1.17; 2.5 3.07; 5.0 6.25; 7.5 9.14; 10.0 12.1; 12.5 15.3; 15.0 18.3; 17.5 20.8; 20.0 22.6; 22.5 23.7; 25.0 24.4; 27.5 24.9; 30.0 25.0; 32.5 24.9; 35.0 24.7; 37.5 24.3", "at_the_highest_stress_r2SCAN": {"space_group": "I4/mmm (139)", "stresses_xx_yy_zz_yz_xz_xy_GPa_tension_positive": [0.01, 0.01, 28.5, 0.0, 0.0, 0.0], "bonds_in_the_cell_with_their_lengths_unstrained_and_here_ang": ["4 Pt–Pt: 2.79 to 3.15", "2 Pt–Pt: 2.79 to 2.60"], "structure": {"cell_ang": [[1.839, 1.839, 0.0], [0.0, 1.839, 2.561], [1.839, 0.0, 2.561]], "atoms_ang": ["Pt 0.000 0.000 0.000"]}}, "notes_on_the_results": {"doubts": ["Pt's strength depends on the smearing. In a test of one shear in PBEsol, raising that from 0.2 to 0.35 eV raised the peak by 14%."]}, "run_times": ["r²SCAN relaxation of the crystal, in VASP (1 atoms): 177 s on 16 vCPUs (AMD EPYC).", "r²SCAN relaxations along the path, in VASP (1 atoms): 859 s on 16 vCPUs (AMD EPYC).", "r²SCAN single point at the peak, and a trial of moments, in VASP (1 atoms): 212 s on 16 vCPUs (AMD EPYC).", "r²SCAN phonons and stiffness of the unstrained crystal, in VASP (32 atoms): 3,507 s on 32 vCPUs (AMD EPYC).", "r²SCAN phonons and stiffness of the strained crystal, in VASP, 5 runs (32 atoms): 3,425 to 5,808 s each on 32 vCPUs (AMD EPYC).", "PBEsol relaxation of the crystal, in VASP (1 atoms): 25 s on 16 vCPUs (AMD EPYC).", "PBEsol relaxations along the path, in VASP (1 atoms): 372 s on 16 vCPUs (AMD EPYC).", "RPBE relaxation of the crystal, in VASP (1 atoms): 25 s on 16 vCPUs (AMD EPYC).", "RPBE relaxations along the path, in VASP (1 atoms): 1,121 s on 16 vCPUs (AMD EPYC)."]}